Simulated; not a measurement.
{"series": "Ag clusters on Ag(111)", "what_changes": "the number of atoms", "about": "These values are gathered from the members' own records, and the series may have further members that aren't given here. A pair of members is compared in the methods that have both. The methods disagree on it if two put it in opposite orders, each by more than any stated margin, and it's otherwise too close to tell if one is within that margin. Signs are counted likewise. A percentage is null where the mean size is within the margin. Agreement between methods doesn't show that they're right.", "quantities": [{"quantity": "binding of the last atom, against a lone adatom, in eV", "methods_and_checks": ["Slab DFT in our DFT code, on the lowest flat and heaped clusters that a search with learned potentials and DFT found. Each semilocal method relaxed those, and any hybrid's or VASP's values are single points. A positive binding is a gain. One that breaks or much stretches a bond of the slab counts as reacted, and is used only where no other was found, or where most clusters react. A cluster is heaped if an atom sits on top of others, or stands over 1.2 Å above one and clearly further from the slab, so an upright one counts. Any other is called flat, and can be tilted, puckered or even three-dimensional. Either may be a saddle. This method missed our own marks against measurements. In r²SCAN+rVV10, dimers' binding on metals had a median error of 47% (0.09 eV; always guessing the measured median gives 34%), too strong in 6 of 14, with the right sign in 10 of 11 changes over 0.1 eV. Lone atoms' binding, nearly all on metals, had a median error of 26% (0.53 eV; always guessing the measured median gives 15%), too strong in 21 of 26, with the right sign in 48 of 62 changes over 0.1 eV. Whether the flat cluster of six is the lower gave the observed wetting in 50 of 59 pairs, and wrongly said 'wets' in 9 and 'does not wet' in 0, while guessing that metals alone are wetted gets 50. No nitride, silica or passivated face was among these. The search can miss a form's lowest cluster, and the slab, its mesh or a sheet's cell can be too small. A search of twice the effort from another seed, on 25 random pairs whose surface mostly stays intact, ended over 0.1 eV lower for 8 of 129 structures and as much higher for 1 (by at most 1.2 eV, or 11% of that one's binding against free atoms). It found 6 forms that the first hadn't, and missed 3. With a denser mesh (and a metal one layer thicker) or a wider sheet, the binding per atom of 12 clusters of four against free atoms moved by at most 0.09 eV (2%). Heaped less flat moved by at most 0.11 eV (10% of its mean size), but for one case whose new search missed the lowest heap, by 2.0 eV."], "members": [{"member": "2 atoms", "r²SCAN+rVV10": 0.14, "RPBE": 0.05, "PBEsol": 0.16}, {"member": "3 atoms", "r²SCAN+rVV10": 0.33, "RPBE": 0.16, "PBEsol": 0.3}, {"member": "4 atoms", "r²SCAN+rVV10": 0.49, "RPBE": 0.3, "PBEsol": 0.47}, {"member": "5 atoms", "r²SCAN+rVV10": 0.48, "RPBE": 0.28, "PBEsol": 0.47}, {"member": "6 atoms", "r²SCAN+rVV10": 0.49, "RPBE": 0.28, "PBEsol": 0.48}], "agreement": {"margin": 0.05, "all methods": {"on_each_member's_sign": {"agree": 4, "disagree": 0, "too_close_to_tell": 1}, "on_each_pair's_order": {"agree": 7, "disagree": 0, "too_close_to_tell": 3}}, "RPBE against r²SCAN+rVV10": {"on_each_member's_sign": {"agree": 4, "disagree": 0, "too_close_to_tell": 1}, "on_each_pair's_order": {"agree": 7, "disagree": 0, "too_close_to_tell": 3}, "mean_difference": -0.172, "mean_absolute_difference_as_percent_of_the_mean_size": 44.6, "mean_absolute_difference_in_changes_between_members_as_percent_of_their_mean_size": 31.4}, "PBEsol against r²SCAN+rVV10": {"on_each_member's_sign": {"agree": 5, "disagree": 0}, "on_each_pair's_order": {"agree": 7, "disagree": 0, "too_close_to_tell": 3}, "mean_difference": -0.01, "mean_absolute_difference_as_percent_of_the_mean_size": 4.7, "mean_absolute_difference_in_changes_between_members_as_percent_of_their_mean_size": 12.8}}}, {"quantity": "energy per atom over the bulk metal, in eV", "methods_and_checks": ["Slab DFT in our DFT code, on the lowest flat and heaped clusters that a search with learned potentials and DFT found. Each semilocal method relaxed those, and any hybrid's or VASP's values are single points. A positive binding is a gain. One that breaks or much stretches a bond of the slab counts as reacted, and is used only where no other was found, or where most clusters react. A cluster is heaped if an atom sits on top of others, or stands over 1.2 Å above one and clearly further from the slab, so an upright one counts. Any other is called flat, and can be tilted, puckered or even three-dimensional. Either may be a saddle. This method missed our own marks against measurements. In r²SCAN+rVV10, dimers' binding on metals had a median error of 47% (0.09 eV; always guessing the measured median gives 34%), too strong in 6 of 14, with the right sign in 10 of 11 changes over 0.1 eV. Lone atoms' binding, nearly all on metals, had a median error of 26% (0.53 eV; always guessing the measured median gives 15%), too strong in 21 of 26, with the right sign in 48 of 62 changes over 0.1 eV. Whether the flat cluster of six is the lower gave the observed wetting in 50 of 59 pairs, and wrongly said 'wets' in 9 and 'does not wet' in 0, while guessing that metals alone are wetted gets 50. No nitride, silica or passivated face was among these. The search can miss a form's lowest cluster, and the slab, its mesh or a sheet's cell can be too small. A search of twice the effort from another seed, on 25 random pairs whose surface mostly stays intact, ended over 0.1 eV lower for 8 of 129 structures and as much higher for 1 (by at most 1.2 eV, or 11% of that one's binding against free atoms). It found 6 forms that the first hadn't, and missed 3. With a denser mesh (and a metal one layer thicker) or a wider sheet, the binding per atom of 12 clusters of four against free atoms moved by at most 0.09 eV (2%). Heaped less flat moved by at most 0.11 eV (10% of its mean size), but for one case whose new search missed the lowest heap, by 2.0 eV."], "members": [{"member": "2 atoms", "r²SCAN+rVV10": 0.7, "RPBE": 0.45, "PBEsol": 0.67}, {"member": "3 atoms", "r²SCAN+rVV10": 0.62, "RPBE": 0.4, "PBEsol": 0.6}, {"member": "4 atoms", "r²SCAN+rVV10": 0.53, "RPBE": 0.35, "PBEsol": 0.52}, {"member": "5 atoms", "r²SCAN+rVV10": 0.48, "RPBE": 0.32, "PBEsol": 0.47}, {"member": "6 atoms", "r²SCAN+rVV10": 0.45, "RPBE": 0.3, "PBEsol": 0.44}], "agreement": {"margin": 0.04, "all methods": {"on_each_member's_sign": {"agree": 5, "disagree": 0}, "on_each_pair's_order": {"agree": 8, "disagree": 0, "too_close_to_tell": 2}}, "RPBE against r²SCAN+rVV10": {"on_each_member's_sign": {"agree": 5, "disagree": 0}, "on_each_pair's_order": {"agree": 8, "disagree": 0, "too_close_to_tell": 2}, "mean_difference": -0.192, "mean_absolute_difference_as_percent_of_the_mean_size": 34.5, "mean_absolute_difference_in_changes_between_members_as_percent_of_their_mean_size": 40.6}, "PBEsol against r²SCAN+rVV10": {"on_each_member's_sign": {"agree": 5, "disagree": 0}, "on_each_pair's_order": {"agree": 9, "disagree": 0, "too_close_to_tell": 1}, "mean_difference": -0.016, "mean_absolute_difference_as_percent_of_the_mean_size": 2.9, "mean_absolute_difference_in_changes_between_members_as_percent_of_their_mean_size": 7.8}}}, {"quantity": "heaped less flat, for the whole cluster (positive if flat is lower), in eV", "methods_and_checks": ["Slab DFT in our DFT code, on the lowest flat and heaped clusters that a search with learned potentials and DFT found. Each semilocal method relaxed those, and any hybrid's or VASP's values are single points. A positive binding is a gain. One that breaks or much stretches a bond of the slab counts as reacted, and is used only where no other was found, or where most clusters react. A cluster is heaped if an atom sits on top of others, or stands over 1.2 Å above one and clearly further from the slab, so an upright one counts. Any other is called flat, and can be tilted, puckered or even three-dimensional. Either may be a saddle. This method missed our own marks against measurements. In r²SCAN+rVV10, dimers' binding on metals had a median error of 47% (0.09 eV; always guessing the measured median gives 34%), too strong in 6 of 14, with the right sign in 10 of 11 changes over 0.1 eV. Lone atoms' binding, nearly all on metals, had a median error of 26% (0.53 eV; always guessing the measured median gives 15%), too strong in 21 of 26, with the right sign in 48 of 62 changes over 0.1 eV. Whether the flat cluster of six is the lower gave the observed wetting in 50 of 59 pairs, and wrongly said 'wets' in 9 and 'does not wet' in 0, while guessing that metals alone are wetted gets 50. No nitride, silica or passivated face was among these. The search can miss a form's lowest cluster, and the slab, its mesh or a sheet's cell can be too small. A search of twice the effort from another seed, on 25 random pairs whose surface mostly stays intact, ended over 0.1 eV lower for 8 of 129 structures and as much higher for 1 (by at most 1.2 eV, or 11% of that one's binding against free atoms). It found 6 forms that the first hadn't, and missed 3. With a denser mesh (and a metal one layer thicker) or a wider sheet, the binding per atom of 12 clusters of four against free atoms moved by at most 0.09 eV (2%). Heaped less flat moved by at most 0.11 eV (10% of its mean size), but for one case whose new search missed the lowest heap, by 2.0 eV."], "members": [{"member": "3 atoms", "r²SCAN+rVV10": 0.81, "RPBE": 0.32, "PBEsol": 0.75}, {"member": "4 atoms", "r²SCAN+rVV10": 0.58, "RPBE": 0.2, "PBEsol": 0.5}, {"member": "5 atoms", "r²SCAN+rVV10": 0.38, "RPBE": 0.11, "PBEsol": 0.35}, {"member": "6 atoms", "r²SCAN+rVV10": 0.31, "RPBE": 0.14, "PBEsol": 0.3}], "agreement": {"margin": 0.05, "all methods": {"on_each_member's_sign": {"agree": 4, "disagree": 0}, "on_each_pair's_order": {"agree": 5, "disagree": 0, "too_close_to_tell": 1}}, "RPBE against r²SCAN+rVV10": {"on_each_member's_sign": {"agree": 4, "disagree": 0}, "on_each_pair's_order": {"agree": 5, "disagree": 0, "too_close_to_tell": 1}, "mean_difference": -0.328, "mean_absolute_difference_as_percent_of_the_mean_size": 63.0, "mean_absolute_difference_in_changes_between_members_as_percent_of_their_mean_size": 62.9}, "PBEsol against r²SCAN+rVV10": {"on_each_member's_sign": {"agree": 4, "disagree": 0}, "on_each_pair's_order": {"agree": 5, "disagree": 0, "too_close_to_tell": 1}, "mean_difference": -0.045, "mean_absolute_difference_as_percent_of_the_mean_size": 8.7, "mean_absolute_difference_in_changes_between_members_as_percent_of_their_mean_size": 14.1}}}]}